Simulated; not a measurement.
{"series": "Thermal ALD from Ir(CH2CHCH2)(CO)3 and NH3", "what_changes": "the film or its face", "about": "These values are gathered from the members' own records, and the series may have further members that aren't given here. A pair of members is compared in the methods that have both. The methods disagree on it if two put it in opposite orders, each by more than any stated margin, and it's otherwise too close to tell if one is within that margin. Signs are counted likewise. A percentage is null where the mean size is within the margin. Agreement between methods doesn't show that they're right.", "quantities": [{"quantity": "the lowest temperature at which the film grows, limited or not, in K", "methods_and_checks": ["Our own mean-field simulations of thermal ALD on one face of the film, every 25 °C from 50 to 650 °C, with rate constants from plane-wave DFT: rev-vdW-DF2's structures and vibrations, and each functional's single points. Doses are 10 Pa of the precursor for 2 s and 100 Pa of each co-reactant for 10 s. optB88-vdW is close kin to rev-vdW-DF2, and RPBE has no dispersion, which can give a molecule a false barrier to landing. The model has only the film's own surface and buries free carbon only where a quantity says so, so it can miss the decomposition that ends a real window. It assumes that by-products never return, so that an uphill cycle can run, that a dose of Si or B limits itself, and that just one layer of a compound film can react in a cycle, and mixes freely. It also assumes that H and a co-reactant's own species don't crowd the precursor's, though in DFT's layers they do. Many windows rest on that, so a note gives rev-vdW-DF2's value with shared crowding where it differs. Each cycle has its own list of steps, whose choice can change a carbon-bearing precursor's growth hundreds of times, and decide whether there is any. A full layer can jam, since a step's products need their whole size in it, which can give a false lack of growth. Growth can be very sensitive to those sizes: making one residue 7% smaller cut one cycle's a hundredfold, and giving fragments that differ only in H their own sizes, in place of one, moved some onsets by over 200 K, in several functionals alike. Growth counts as the film's where it's near its composition, the precursor doesn't go on depositing with its residues, and no one foreign solid stays favoured, with over one atom a nm² of its foreign elements on the face, through all the doses (in unlimited growth, the precursor's) of the last cycle, or of most of the last ones where they swing. One usually is after some dose, so a real film may be impure. Growth doesn't count as self-limited where a longer dose of the precursor, or of a co-reactant with Al or Zn, was found to raise the deposit steeply, to several layers. All four functionals put every checked deposition from a halide, a carbonyl or RuO4 too far uphill, by about half of its enthalpy's mean size, so a lack of growth, or etching, may be false even where they agree. This model missed our pass mark against published processes (70% of each outcome right, and temperatures within 50 K, better than guessing their median and 75% in order). So did an earlier version, whose cases guided its changes. It ran at its own doses, on flat faces, and is fitted to no case, but wasn't built blind to any. Growth counted, self-limited or not, at any temperature that the paper tried, unless one foreign solid stayed favoured. The figures are rev-vdW-DF2's. Its new cases are too few for a pass. Of 6 processes that grew the metal, it grew it in 3, but all of those are just old cases with one more dose. In 6 that grew an oxide or a nitride, it grew no metal, but nothing else either. For 7 precursors, its temperatures of decomposition were a mean 219 K from the published ones (42% of the absolute temperature; +162 K with its sign), or 120 K (23%; +40 K) if their carbon can become graphite, against 85 K for guessing their median. Many of the published ones are only upper bounds, and one is disputed. On the old cases, which are no test of the changes, it grew the metal in 19 of the 24 that did (RPBE in 4, and rev-vdW-DF2 in 2 if every adsorbate crowds every other), and wrongly in 3 of the 11 that didn't. It was off by 78 K (16%; +58 K) in 18 lowest reported temperatures of growth, against 47 K for guessing, and by 267 K (50%; +255 K) in 8 of decomposition, or 126 K (24%; +37 K) with graphite, against 86 K. Temperatures outside 50 to 650 °C count as those ends, and without graphite 9 of the 15 precursors didn't decompose below 650 °C. Most of the processes that grew the metal burn the ligands of Ru, Rh or Ir, and none confirms the model's growth from a chloride, or of a silicide or an aluminide. The model also missed our pass mark on published processes for Co, Cu, Ni, Pt, W and four nitrides, with no silicide or aluminide among them. They were listed beforehand, but the model was then changed after runs on closely related cycles, and a few weren't calculated. In rev-vdW-DF2 it grew the metal in 13 of 15 that did (7 if every adsorbate crowds every other, and 4 in RPBE), though two of those were only a Cu precursor's own decomposition. The count stayed at 13 until more of nitrogen's steps were added, which made it 14, but that came after these results had been seen, so the gain is no test. It grew the metal in just 2 of 12 more that had been set aside as poorer tests. It grew a conducting nitride in 2 of 10 that did, and only from 450 °C. Of 28 that gave an oxide, another nitride or nothing, it wrongly grew the conductor in 11 (4 with that crowding), and nothing in 14. With O₂ or O₃ as the only co-reactant, all 12 processes of Co, Cu, Ni and W really gave oxides, but it gave the metal in 7. It was off by a mean 122 K (23% of the absolute temperature; +89 K with its sign) in 11 lowest reported temperatures of growth, most of all on the nitrides, against 79 K for guessing their median. In 11 temperatures of decomposition, many only bounds and none on Cu or Ni, it was off by 264 K (51%; +264 K), or 135 K (26%; +84 K) with graphite, against 66 K. Those figures count as 650 °C the 2 that didn't grow below that, and the 7 that didn't decompose (1 with graphite)."], "members": [{"member": "Ir(100)", "note": "None up to 923 K in rev-vdW-DF2, r²SCAN+rVV10 and optB88-vdW. The cycles already deposit from 498 K in rev-vdW-DF2 (solid C), 473 K in r²SCAN+rVV10 (solid C), 473 K in optB88-vdW (solid C) and 698 K in RPBE (solid C), and only the favouring of that solid keeps this from counting. How much of it would form wasn't calculated. As the precursor lands, a ligand already lets go of much of its hold on the metal, so its binding includes that, and its first barriers aren't those of the whole molecule. Whether a search finds such a form is partly chance, and can make similar precursors' binding differ by over 2 eV. The precursor's carbon has no sink in the model's main runs, so any that stays shuts the face, and limits the growth by assumption. A lack of deposition by the precursor alone, or a window's upper end, is therefore no sign that it's stable. In the other limit, if its carbon can also become graphite with no barrier, which may be too easy, the precursor alone first goes on depositing at 175 °C in rev-vdW-DF2. Only bare C atoms and chains become graphite, so any other fragments can jam the face, and delay that by over 100 K.", "RPBE": 748.0}, {"member": "Ir(111)", "note": "None up to 923 K in rev-vdW-DF2, r²SCAN+rVV10, optB88-vdW and RPBE. The cycles already deposit from 348 K in rev-vdW-DF2 (solid C), 398 K in r²SCAN+rVV10 (solid C), 348 K in optB88-vdW (solid C) and 448 K in RPBE (solid C), and only the favouring of that solid keeps this from counting. How much of it would form wasn't calculated. The precursor's carbon has no sink in the model's main runs, so any that stays shuts the face, and limits the growth by assumption. A lack of deposition by the precursor alone, or a window's upper end, is therefore no sign that it's stable. In the other limit, if its carbon can also become graphite with no barrier, which may be too easy, the precursor alone first goes on depositing at 75 °C in rev-vdW-DF2. Only bare C atoms and chains become graphite, so any other fragments can jam the face, and delay that by over 100 K. "}, {"member": "Ir(211)", "note": "None up to 923 K in rev-vdW-DF2, r²SCAN+rVV10 and optB88-vdW. How much of it would form wasn't calculated. In the model all sites are alike, and each fragment and top has the best place that was found, so on this face every site can act as the step's edge, and the terraces have no paths of their own. As the precursor lands, a ligand already lets go of much of its hold on the metal, so its binding includes that, and its first barriers aren't those of the whole molecule. Whether a search finds such a form is partly chance, and can make similar precursors' binding differ by over 2 eV. The precursor's carbon has no sink in the model's main runs, so any that stays shuts the face, and limits the growth by assumption. A lack of deposition by the precursor alone, or a window's upper end, is therefore no sign that it's stable. In the other limit, if its carbon can also become graphite with no barrier, which may be too easy, the precursor alone first goes on depositing at 50 °C in rev-vdW-DF2. Only bare C atoms and chains become graphite, so any other fragments can jam the face, and delay that by over 100 K. Growth counts as self-limited at 100 and 150 to 250 °C in rev-vdW-DF2; 125 to 250 °C in r²SCAN+rVV10; 150 to 275 °C in optB88-vdW; 300 to 650 °C in RPBE, though it's unlimited at a lower temperature. Only thresholds tell the two apart, so it may still rise in step with the dose. ", "RPBE": 573.0}]}, {"quantity": "the lowest temperature at which the precursor by itself goes on depositing its metal, or a carbide, nitride, oxide or phosphide of it, in K", "methods_and_checks": ["Our own mean-field simulations of thermal ALD on one face of the film, every 25 °C from 50 to 650 °C, with rate constants from plane-wave DFT: rev-vdW-DF2's structures and vibrations, and each functional's single points. Doses are 10 Pa of the precursor for 2 s and 100 Pa of each co-reactant for 10 s. optB88-vdW is close kin to rev-vdW-DF2, and RPBE has no dispersion, which can give a molecule a false barrier to landing. The model has only the film's own surface and buries free carbon only where a quantity says so, so it can miss the decomposition that ends a real window. It assumes that by-products never return, so that an uphill cycle can run, that a dose of Si or B limits itself, and that just one layer of a compound film can react in a cycle, and mixes freely. It also assumes that H and a co-reactant's own species don't crowd the precursor's, though in DFT's layers they do. Many windows rest on that, so a note gives rev-vdW-DF2's value with shared crowding where it differs. Each cycle has its own list of steps, whose choice can change a carbon-bearing precursor's growth hundreds of times, and decide whether there is any. A full layer can jam, since a step's products need their whole size in it, which can give a false lack of growth. Growth can be very sensitive to those sizes: making one residue 7% smaller cut one cycle's a hundredfold, and giving fragments that differ only in H their own sizes, in place of one, moved some onsets by over 200 K, in several functionals alike. Growth counts as the film's where it's near its composition, the precursor doesn't go on depositing with its residues, and no one foreign solid stays favoured, with over one atom a nm² of its foreign elements on the face, through all the doses (in unlimited growth, the precursor's) of the last cycle, or of most of the last ones where they swing. One usually is after some dose, so a real film may be impure. Growth doesn't count as self-limited where a longer dose of the precursor, or of a co-reactant with Al or Zn, was found to raise the deposit steeply, to several layers. All four functionals put every checked deposition from a halide, a carbonyl or RuO4 too far uphill, by about half of its enthalpy's mean size, so a lack of growth, or etching, may be false even where they agree. This model missed our pass mark against published processes (70% of each outcome right, and temperatures within 50 K, better than guessing their median and 75% in order). So did an earlier version, whose cases guided its changes. It ran at its own doses, on flat faces, and is fitted to no case, but wasn't built blind to any. Growth counted, self-limited or not, at any temperature that the paper tried, unless one foreign solid stayed favoured. The figures are rev-vdW-DF2's. Its new cases are too few for a pass. Of 6 processes that grew the metal, it grew it in 3, but all of those are just old cases with one more dose. In 6 that grew an oxide or a nitride, it grew no metal, but nothing else either. For 7 precursors, its temperatures of decomposition were a mean 219 K from the published ones (42% of the absolute temperature; +162 K with its sign), or 120 K (23%; +40 K) if their carbon can become graphite, against 85 K for guessing their median. Many of the published ones are only upper bounds, and one is disputed. On the old cases, which are no test of the changes, it grew the metal in 19 of the 24 that did (RPBE in 4, and rev-vdW-DF2 in 2 if every adsorbate crowds every other), and wrongly in 3 of the 11 that didn't. It was off by 78 K (16%; +58 K) in 18 lowest reported temperatures of growth, against 47 K for guessing, and by 267 K (50%; +255 K) in 8 of decomposition, or 126 K (24%; +37 K) with graphite, against 86 K. Temperatures outside 50 to 650 °C count as those ends, and without graphite 9 of the 15 precursors didn't decompose below 650 °C. Most of the processes that grew the metal burn the ligands of Ru, Rh or Ir, and none confirms the model's growth from a chloride, or of a silicide or an aluminide. The model also missed our pass mark on published processes for Co, Cu, Ni, Pt, W and four nitrides, with no silicide or aluminide among them. They were listed beforehand, but the model was then changed after runs on closely related cycles, and a few weren't calculated. In rev-vdW-DF2 it grew the metal in 13 of 15 that did (7 if every adsorbate crowds every other, and 4 in RPBE), though two of those were only a Cu precursor's own decomposition. The count stayed at 13 until more of nitrogen's steps were added, which made it 14, but that came after these results had been seen, so the gain is no test. It grew the metal in just 2 of 12 more that had been set aside as poorer tests. It grew a conducting nitride in 2 of 10 that did, and only from 450 °C. Of 28 that gave an oxide, another nitride or nothing, it wrongly grew the conductor in 11 (4 with that crowding), and nothing in 14. With O₂ or O₃ as the only co-reactant, all 12 processes of Co, Cu, Ni and W really gave oxides, but it gave the metal in 7. It was off by a mean 122 K (23% of the absolute temperature; +89 K with its sign) in 11 lowest reported temperatures of growth, most of all on the nitrides, against 79 K for guessing their median. In 11 temperatures of decomposition, many only bounds and none on Cu or Ni, it was off by 264 K (51%; +264 K), or 135 K (26%; +84 K) with graphite, against 66 K. Those figures count as 650 °C the 2 that didn't grow below that, and the 7 that didn't decompose (1 with graphite)."], "members": [{"member": "Ir(100)", "note": "No temperature can be given in RPBE. As the precursor lands, a ligand already lets go of much of its hold on the metal, so its binding includes that, and its first barriers aren't those of the whole molecule. Whether a search finds such a form is partly chance, and can make similar precursors' binding differ by over 2 eV. The precursor's carbon has no sink in the model's main runs, so any that stays shuts the face, and limits the growth by assumption. A lack of deposition by the precursor alone, or a window's upper end, is therefore no sign that it's stable. In the other limit, if its carbon can also become graphite with no barrier, which may be too easy, the precursor alone first goes on depositing at 175 °C in rev-vdW-DF2. Only bare C atoms and chains become graphite, so any other fragments can jam the face, and delay that by over 100 K.", "rev-vdW-DF2": 523.0, "r²SCAN+rVV10": 548.0, "optB88-vdW": 473.0}, {"member": "Ir(111)", "note": "With shared crowding, 373 K. The precursor's carbon has no sink in the model's main runs, so any that stays shuts the face, and limits the growth by assumption. A lack of deposition by the precursor alone, or a window's upper end, is therefore no sign that it's stable. In the other limit, if its carbon can also become graphite with no barrier, which may be too easy, the precursor alone first goes on depositing at 75 °C in rev-vdW-DF2. Only bare C atoms and chains become graphite, so any other fragments can jam the face, and delay that by over 100 K.", "rev-vdW-DF2": 348.0, "r²SCAN+rVV10": 373.0, "optB88-vdW": 348.0, "RPBE": 473.0}, {"member": "Ir(211)", "note": "Perhaps lower in rev-vdW-DF2 and optB88-vdW. With shared crowding, 348 K. In the model all sites are alike, and each fragment and top has the best place that was found, so on this face every site can act as the step's edge, and the terraces have no paths of their own. As the precursor lands, a ligand already lets go of much of its hold on the metal, so its binding includes that, and its first barriers aren't those of the whole molecule. Whether a search finds such a form is partly chance, and can make similar precursors' binding differ by over 2 eV. The precursor's carbon has no sink in the model's main runs, so any that stays shuts the face, and limits the growth by assumption. A lack of deposition by the precursor alone, or a window's upper end, is therefore no sign that it's stable. In the other limit, if its carbon can also become graphite with no barrier, which may be too easy, the precursor alone first goes on depositing at 50 °C in rev-vdW-DF2. Only bare C atoms and chains become graphite, so any other fragments can jam the face, and delay that by over 100 K.", "r²SCAN+rVV10": 348.0, "RPBE": 498.0}]}, {"quantity": "the lowest temperature at which one dose of the precursor by itself leaves a C atom a nm² in broken ligands, in K", "methods_and_checks": ["Our own mean-field simulations of thermal ALD on one face of the film, every 25 °C from 50 to 650 °C, with rate constants from plane-wave DFT: rev-vdW-DF2's structures and vibrations, and each functional's single points. Doses are 10 Pa of the precursor for 2 s and 100 Pa of each co-reactant for 10 s. optB88-vdW is close kin to rev-vdW-DF2, and RPBE has no dispersion, which can give a molecule a false barrier to landing. The model has only the film's own surface and buries free carbon only where a quantity says so, so it can miss the decomposition that ends a real window. It assumes that by-products never return, so that an uphill cycle can run, that a dose of Si or B limits itself, and that just one layer of a compound film can react in a cycle, and mixes freely. It also assumes that H and a co-reactant's own species don't crowd the precursor's, though in DFT's layers they do. Many windows rest on that, so a note gives rev-vdW-DF2's value with shared crowding where it differs. Each cycle has its own list of steps, whose choice can change a carbon-bearing precursor's growth hundreds of times, and decide whether there is any. A full layer can jam, since a step's products need their whole size in it, which can give a false lack of growth. Growth can be very sensitive to those sizes: making one residue 7% smaller cut one cycle's a hundredfold, and giving fragments that differ only in H their own sizes, in place of one, moved some onsets by over 200 K, in several functionals alike. Growth counts as the film's where it's near its composition, the precursor doesn't go on depositing with its residues, and no one foreign solid stays favoured, with over one atom a nm² of its foreign elements on the face, through all the doses (in unlimited growth, the precursor's) of the last cycle, or of most of the last ones where they swing. One usually is after some dose, so a real film may be impure. Growth doesn't count as self-limited where a longer dose of the precursor, or of a co-reactant with Al or Zn, was found to raise the deposit steeply, to several layers. All four functionals put every checked deposition from a halide, a carbonyl or RuO4 too far uphill, by about half of its enthalpy's mean size, so a lack of growth, or etching, may be false even where they agree. This model missed our pass mark against published processes (70% of each outcome right, and temperatures within 50 K, better than guessing their median and 75% in order). So did an earlier version, whose cases guided its changes. It ran at its own doses, on flat faces, and is fitted to no case, but wasn't built blind to any. Growth counted, self-limited or not, at any temperature that the paper tried, unless one foreign solid stayed favoured. The figures are rev-vdW-DF2's. Its new cases are too few for a pass. Of 6 processes that grew the metal, it grew it in 3, but all of those are just old cases with one more dose. In 6 that grew an oxide or a nitride, it grew no metal, but nothing else either. For 7 precursors, its temperatures of decomposition were a mean 219 K from the published ones (42% of the absolute temperature; +162 K with its sign), or 120 K (23%; +40 K) if their carbon can become graphite, against 85 K for guessing their median. Many of the published ones are only upper bounds, and one is disputed. On the old cases, which are no test of the changes, it grew the metal in 19 of the 24 that did (RPBE in 4, and rev-vdW-DF2 in 2 if every adsorbate crowds every other), and wrongly in 3 of the 11 that didn't. It was off by 78 K (16%; +58 K) in 18 lowest reported temperatures of growth, against 47 K for guessing, and by 267 K (50%; +255 K) in 8 of decomposition, or 126 K (24%; +37 K) with graphite, against 86 K. Temperatures outside 50 to 650 °C count as those ends, and without graphite 9 of the 15 precursors didn't decompose below 650 °C. Most of the processes that grew the metal burn the ligands of Ru, Rh or Ir, and none confirms the model's growth from a chloride, or of a silicide or an aluminide. The model also missed our pass mark on published processes for Co, Cu, Ni, Pt, W and four nitrides, with no silicide or aluminide among them. They were listed beforehand, but the model was then changed after runs on closely related cycles, and a few weren't calculated. In rev-vdW-DF2 it grew the metal in 13 of 15 that did (7 if every adsorbate crowds every other, and 4 in RPBE), though two of those were only a Cu precursor's own decomposition. The count stayed at 13 until more of nitrogen's steps were added, which made it 14, but that came after these results had been seen, so the gain is no test. It grew the metal in just 2 of 12 more that had been set aside as poorer tests. It grew a conducting nitride in 2 of 10 that did, and only from 450 °C. Of 28 that gave an oxide, another nitride or nothing, it wrongly grew the conductor in 11 (4 with that crowding), and nothing in 14. With O₂ or O₃ as the only co-reactant, all 12 processes of Co, Cu, Ni and W really gave oxides, but it gave the metal in 7. It was off by a mean 122 K (23% of the absolute temperature; +89 K with its sign) in 11 lowest reported temperatures of growth, most of all on the nitrides, against 79 K for guessing their median. In 11 temperatures of decomposition, many only bounds and none on Cu or Ni, it was off by 264 K (51%; +264 K), or 135 K (26%; +84 K) with graphite, against 66 K. Those figures count as 650 °C the 2 that didn't grow below that, and the 7 that didn't decompose (1 with graphite)."], "members": [{"member": "Ir(100)", "note": "Perhaps lower in rev-vdW-DF2, r²SCAN+rVV10, optB88-vdW and RPBE. As the precursor lands, a ligand already lets go of much of its hold on the metal, so its binding includes that, and its first barriers aren't those of the whole molecule. Whether a search finds such a form is partly chance, and can make similar precursors' binding differ by over 2 eV. The precursor's carbon has no sink in the model's main runs, so any that stays shuts the face, and limits the growth by assumption. A lack of deposition by the precursor alone, or a window's upper end, is therefore no sign that it's stable. In the other limit, if its carbon can also become graphite with no barrier, which may be too easy, the precursor alone first goes on depositing at 175 °C in rev-vdW-DF2. Only bare C atoms and chains become graphite, so any other fragments can jam the face, and delay that by over 100 K."}, {"member": "Ir(111)", "note": "Perhaps lower in rev-vdW-DF2, r²SCAN+rVV10 and optB88-vdW. With shared crowding, 398 K. The precursor's carbon has no sink in the model's main runs, so any that stays shuts the face, and limits the growth by assumption. A lack of deposition by the precursor alone, or a window's upper end, is therefore no sign that it's stable. In the other limit, if its carbon can also become graphite with no barrier, which may be too easy, the precursor alone first goes on depositing at 75 °C in rev-vdW-DF2. Only bare C atoms and chains become graphite, so any other fragments can jam the face, and delay that by over 100 K.", "RPBE": 498.0}, {"member": "Ir(211)", "note": "Perhaps lower in RPBE. In the model all sites are alike, and each fragment and top has the best place that was found, so on this face every site can act as the step's edge, and the terraces have no paths of their own. As the precursor lands, a ligand already lets go of much of its hold on the metal, so its binding includes that, and its first barriers aren't those of the whole molecule. Whether a search finds such a form is partly chance, and can make similar precursors' binding differ by over 2 eV. The precursor's carbon has no sink in the model's main runs, so any that stays shuts the face, and limits the growth by assumption. A lack of deposition by the precursor alone, or a window's upper end, is therefore no sign that it's stable. In the other limit, if its carbon can also become graphite with no barrier, which may be too easy, the precursor alone first goes on depositing at 50 °C in rev-vdW-DF2. Only bare C atoms and chains become graphite, so any other fragments can jam the face, and delay that by over 100 K.", "rev-vdW-DF2": 373.0, "r²SCAN+rVV10": 348.0, "optB88-vdW": 398.0}]}, {"quantity": "the lowest temperature at which the precursor by itself goes on depositing if its carbon can also become graphite with no barrier, in K", "methods_and_checks": ["Our own mean-field simulations of thermal ALD on one face of the film, every 25 °C from 50 to 650 °C, with rate constants from plane-wave DFT: rev-vdW-DF2's structures and vibrations, and each functional's single points. Doses are 10 Pa of the precursor for 2 s and 100 Pa of each co-reactant for 10 s. optB88-vdW is close kin to rev-vdW-DF2, and RPBE has no dispersion, which can give a molecule a false barrier to landing. The model has only the film's own surface and buries free carbon only where a quantity says so, so it can miss the decomposition that ends a real window. It assumes that by-products never return, so that an uphill cycle can run, that a dose of Si or B limits itself, and that just one layer of a compound film can react in a cycle, and mixes freely. It also assumes that H and a co-reactant's own species don't crowd the precursor's, though in DFT's layers they do. Many windows rest on that, so a note gives rev-vdW-DF2's value with shared crowding where it differs. Each cycle has its own list of steps, whose choice can change a carbon-bearing precursor's growth hundreds of times, and decide whether there is any. A full layer can jam, since a step's products need their whole size in it, which can give a false lack of growth. Growth can be very sensitive to those sizes: making one residue 7% smaller cut one cycle's a hundredfold, and giving fragments that differ only in H their own sizes, in place of one, moved some onsets by over 200 K, in several functionals alike. Growth counts as the film's where it's near its composition, the precursor doesn't go on depositing with its residues, and no one foreign solid stays favoured, with over one atom a nm² of its foreign elements on the face, through all the doses (in unlimited growth, the precursor's) of the last cycle, or of most of the last ones where they swing. One usually is after some dose, so a real film may be impure. Growth doesn't count as self-limited where a longer dose of the precursor, or of a co-reactant with Al or Zn, was found to raise the deposit steeply, to several layers. All four functionals put every checked deposition from a halide, a carbonyl or RuO4 too far uphill, by about half of its enthalpy's mean size, so a lack of growth, or etching, may be false even where they agree. This model missed our pass mark against published processes (70% of each outcome right, and temperatures within 50 K, better than guessing their median and 75% in order). So did an earlier version, whose cases guided its changes. It ran at its own doses, on flat faces, and is fitted to no case, but wasn't built blind to any. Growth counted, self-limited or not, at any temperature that the paper tried, unless one foreign solid stayed favoured. The figures are rev-vdW-DF2's. Its new cases are too few for a pass. Of 6 processes that grew the metal, it grew it in 3, but all of those are just old cases with one more dose. In 6 that grew an oxide or a nitride, it grew no metal, but nothing else either. For 7 precursors, its temperatures of decomposition were a mean 219 K from the published ones (42% of the absolute temperature; +162 K with its sign), or 120 K (23%; +40 K) if their carbon can become graphite, against 85 K for guessing their median. Many of the published ones are only upper bounds, and one is disputed. On the old cases, which are no test of the changes, it grew the metal in 19 of the 24 that did (RPBE in 4, and rev-vdW-DF2 in 2 if every adsorbate crowds every other), and wrongly in 3 of the 11 that didn't. It was off by 78 K (16%; +58 K) in 18 lowest reported temperatures of growth, against 47 K for guessing, and by 267 K (50%; +255 K) in 8 of decomposition, or 126 K (24%; +37 K) with graphite, against 86 K. Temperatures outside 50 to 650 °C count as those ends, and without graphite 9 of the 15 precursors didn't decompose below 650 °C. Most of the processes that grew the metal burn the ligands of Ru, Rh or Ir, and none confirms the model's growth from a chloride, or of a silicide or an aluminide. The model also missed our pass mark on published processes for Co, Cu, Ni, Pt, W and four nitrides, with no silicide or aluminide among them. They were listed beforehand, but the model was then changed after runs on closely related cycles, and a few weren't calculated. In rev-vdW-DF2 it grew the metal in 13 of 15 that did (7 if every adsorbate crowds every other, and 4 in RPBE), though two of those were only a Cu precursor's own decomposition. The count stayed at 13 until more of nitrogen's steps were added, which made it 14, but that came after these results had been seen, so the gain is no test. It grew the metal in just 2 of 12 more that had been set aside as poorer tests. It grew a conducting nitride in 2 of 10 that did, and only from 450 °C. Of 28 that gave an oxide, another nitride or nothing, it wrongly grew the conductor in 11 (4 with that crowding), and nothing in 14. With O₂ or O₃ as the only co-reactant, all 12 processes of Co, Cu, Ni and W really gave oxides, but it gave the metal in 7. It was off by a mean 122 K (23% of the absolute temperature; +89 K with its sign) in 11 lowest reported temperatures of growth, most of all on the nitrides, against 79 K for guessing their median. In 11 temperatures of decomposition, many only bounds and none on Cu or Ni, it was off by 264 K (51%; +264 K), or 135 K (26%; +84 K) with graphite, against 66 K. Those figures count as 650 °C the 2 that didn't grow below that, and the 7 that didn't decompose (1 with graphite)."], "members": [{"member": "Ir(100)", "note": "With shared crowding, 498 K. As the precursor lands, a ligand already lets go of much of its hold on the metal, so its binding includes that, and its first barriers aren't those of the whole molecule. Whether a search finds such a form is partly chance, and can make similar precursors' binding differ by over 2 eV. The precursor's carbon has no sink in the model's main runs, so any that stays shuts the face, and limits the growth by assumption. A lack of deposition by the precursor alone, or a window's upper end, is therefore no sign that it's stable. In the other limit, if its carbon can also become graphite with no barrier, which may be too easy, the precursor alone first goes on depositing at 175 °C in rev-vdW-DF2. Only bare C atoms and chains become graphite, so any other fragments can jam the face, and delay that by over 100 K.", "rev-vdW-DF2": 448.0, "r²SCAN+rVV10": 448.0, "optB88-vdW": 448.0, "RPBE": 423.0}, {"member": "Ir(111)", "note": "With shared crowding, 373 K. The precursor's carbon has no sink in the model's main runs, so any that stays shuts the face, and limits the growth by assumption. A lack of deposition by the precursor alone, or a window's upper end, is therefore no sign that it's stable. In the other limit, if its carbon can also become graphite with no barrier, which may be too easy, the precursor alone first goes on depositing at 75 °C in rev-vdW-DF2. Only bare C atoms and chains become graphite, so any other fragments can jam the face, and delay that by over 100 K.", "rev-vdW-DF2": 348.0, "r²SCAN+rVV10": 373.0, "optB88-vdW": 348.0, "RPBE": 473.0}, {"member": "Ir(211)", "note": "Perhaps lower in rev-vdW-DF2 and optB88-vdW. With shared crowding, 348 K. In the model all sites are alike, and each fragment and top has the best place that was found, so on this face every site can act as the step's edge, and the terraces have no paths of their own. As the precursor lands, a ligand already lets go of much of its hold on the metal, so its binding includes that, and its first barriers aren't those of the whole molecule. Whether a search finds such a form is partly chance, and can make similar precursors' binding differ by over 2 eV. The precursor's carbon has no sink in the model's main runs, so any that stays shuts the face, and limits the growth by assumption. A lack of deposition by the precursor alone, or a window's upper end, is therefore no sign that it's stable. In the other limit, if its carbon can also become graphite with no barrier, which may be too easy, the precursor alone first goes on depositing at 50 °C in rev-vdW-DF2. Only bare C atoms and chains become graphite, so any other fragments can jam the face, and delay that by over 100 K.", "r²SCAN+rVV10": 348.0, "RPBE": 498.0}]}, {"quantity": "the width of the film's window of self-limited growth up to 400 °C, in K (25 for each temperature in it)", "methods_and_checks": ["Our own mean-field simulations of thermal ALD on one face of the film, every 25 °C from 50 to 650 °C, with rate constants from plane-wave DFT: rev-vdW-DF2's structures and vibrations, and each functional's single points. Doses are 10 Pa of the precursor for 2 s and 100 Pa of each co-reactant for 10 s. optB88-vdW is close kin to rev-vdW-DF2, and RPBE has no dispersion, which can give a molecule a false barrier to landing. The model has only the film's own surface and buries free carbon only where a quantity says so, so it can miss the decomposition that ends a real window. It assumes that by-products never return, so that an uphill cycle can run, that a dose of Si or B limits itself, and that just one layer of a compound film can react in a cycle, and mixes freely. It also assumes that H and a co-reactant's own species don't crowd the precursor's, though in DFT's layers they do. Many windows rest on that, so a note gives rev-vdW-DF2's value with shared crowding where it differs. Each cycle has its own list of steps, whose choice can change a carbon-bearing precursor's growth hundreds of times, and decide whether there is any. A full layer can jam, since a step's products need their whole size in it, which can give a false lack of growth. Growth can be very sensitive to those sizes: making one residue 7% smaller cut one cycle's a hundredfold, and giving fragments that differ only in H their own sizes, in place of one, moved some onsets by over 200 K, in several functionals alike. Growth counts as the film's where it's near its composition, the precursor doesn't go on depositing with its residues, and no one foreign solid stays favoured, with over one atom a nm² of its foreign elements on the face, through all the doses (in unlimited growth, the precursor's) of the last cycle, or of most of the last ones where they swing. One usually is after some dose, so a real film may be impure. Growth doesn't count as self-limited where a longer dose of the precursor, or of a co-reactant with Al or Zn, was found to raise the deposit steeply, to several layers. All four functionals put every checked deposition from a halide, a carbonyl or RuO4 too far uphill, by about half of its enthalpy's mean size, so a lack of growth, or etching, may be false even where they agree. This model missed our pass mark against published processes (70% of each outcome right, and temperatures within 50 K, better than guessing their median and 75% in order). So did an earlier version, whose cases guided its changes. It ran at its own doses, on flat faces, and is fitted to no case, but wasn't built blind to any. Growth counted, self-limited or not, at any temperature that the paper tried, unless one foreign solid stayed favoured. The figures are rev-vdW-DF2's. Its new cases are too few for a pass. Of 6 processes that grew the metal, it grew it in 3, but all of those are just old cases with one more dose. In 6 that grew an oxide or a nitride, it grew no metal, but nothing else either. For 7 precursors, its temperatures of decomposition were a mean 219 K from the published ones (42% of the absolute temperature; +162 K with its sign), or 120 K (23%; +40 K) if their carbon can become graphite, against 85 K for guessing their median. Many of the published ones are only upper bounds, and one is disputed. On the old cases, which are no test of the changes, it grew the metal in 19 of the 24 that did (RPBE in 4, and rev-vdW-DF2 in 2 if every adsorbate crowds every other), and wrongly in 3 of the 11 that didn't. It was off by 78 K (16%; +58 K) in 18 lowest reported temperatures of growth, against 47 K for guessing, and by 267 K (50%; +255 K) in 8 of decomposition, or 126 K (24%; +37 K) with graphite, against 86 K. Temperatures outside 50 to 650 °C count as those ends, and without graphite 9 of the 15 precursors didn't decompose below 650 °C. Most of the processes that grew the metal burn the ligands of Ru, Rh or Ir, and none confirms the model's growth from a chloride, or of a silicide or an aluminide. The model also missed our pass mark on published processes for Co, Cu, Ni, Pt, W and four nitrides, with no silicide or aluminide among them. They were listed beforehand, but the model was then changed after runs on closely related cycles, and a few weren't calculated. In rev-vdW-DF2 it grew the metal in 13 of 15 that did (7 if every adsorbate crowds every other, and 4 in RPBE), though two of those were only a Cu precursor's own decomposition. The count stayed at 13 until more of nitrogen's steps were added, which made it 14, but that came after these results had been seen, so the gain is no test. It grew the metal in just 2 of 12 more that had been set aside as poorer tests. It grew a conducting nitride in 2 of 10 that did, and only from 450 °C. Of 28 that gave an oxide, another nitride or nothing, it wrongly grew the conductor in 11 (4 with that crowding), and nothing in 14. With O₂ or O₃ as the only co-reactant, all 12 processes of Co, Cu, Ni and W really gave oxides, but it gave the metal in 7. It was off by a mean 122 K (23% of the absolute temperature; +89 K with its sign) in 11 lowest reported temperatures of growth, most of all on the nitrides, against 79 K for guessing their median. In 11 temperatures of decomposition, many only bounds and none on Cu or Ni, it was off by 264 K (51%; +264 K), or 135 K (26%; +84 K) with graphite, against 66 K. Those figures count as 650 °C the 2 that didn't grow below that, and the 7 that didn't decompose (1 with graphite)."], "members": [{"member": "Ir(100)", "note": "As the precursor lands, a ligand already lets go of much of its hold on the metal, so its binding includes that, and its first barriers aren't those of the whole molecule. Whether a search finds such a form is partly chance, and can make similar precursors' binding differ by over 2 eV. The precursor's carbon has no sink in the model's main runs, so any that stays shuts the face, and limits the growth by assumption. A lack of deposition by the precursor alone, or a window's upper end, is therefore no sign that it's stable. In the other limit, if its carbon can also become graphite with no barrier, which may be too easy, the precursor alone first goes on depositing at 175 °C in rev-vdW-DF2. Only bare C atoms and chains become graphite, so any other fragments can jam the face, and delay that by over 100 K.", "rev-vdW-DF2": 0.0, "r²SCAN+rVV10": 0.0, "optB88-vdW": 0.0, "RPBE": 0.0}, {"member": "Ir(111)", "note": "The precursor's carbon has no sink in the model's main runs, so any that stays shuts the face, and limits the growth by assumption. A lack of deposition by the precursor alone, or a window's upper end, is therefore no sign that it's stable. In the other limit, if its carbon can also become graphite with no barrier, which may be too easy, the precursor alone first goes on depositing at 75 °C in rev-vdW-DF2. Only bare C atoms and chains become graphite, so any other fragments can jam the face, and delay that by over 100 K. ", "rev-vdW-DF2": 0.0, "r²SCAN+rVV10": 0.0, "optB88-vdW": 0.0, "RPBE": 0.0}, {"member": "Ir(211)", "note": "In the model all sites are alike, and each fragment and top has the best place that was found, so on this face every site can act as the step's edge, and the terraces have no paths of their own. As the precursor lands, a ligand already lets go of much of its hold on the metal, so its binding includes that, and its first barriers aren't those of the whole molecule. Whether a search finds such a form is partly chance, and can make similar precursors' binding differ by over 2 eV. The precursor's carbon has no sink in the model's main runs, so any that stays shuts the face, and limits the growth by assumption. A lack of deposition by the precursor alone, or a window's upper end, is therefore no sign that it's stable. In the other limit, if its carbon can also become graphite with no barrier, which may be too easy, the precursor alone first goes on depositing at 50 °C in rev-vdW-DF2. Only bare C atoms and chains become graphite, so any other fragments can jam the face, and delay that by over 100 K. Growth counts as self-limited at 100 and 150 to 250 °C in rev-vdW-DF2; 125 to 250 °C in r²SCAN+rVV10; 150 to 275 °C in optB88-vdW; 300 to 650 °C in RPBE, though it's unlimited at a lower temperature. Only thresholds tell the two apart, so it may still rise in step with the dose. ", "rev-vdW-DF2": 0.0, "r²SCAN+rVV10": 0.0, "optB88-vdW": 0.0, "RPBE": 125.0}], "agreement": {"margin": 25.0, "all methods but RPBE": {"on_each_member's_sign": {"agree": 0, "disagree": 0, "too_close_to_tell": 3}, "on_each_pair's_order": {"agree": 0, "disagree": 0, "too_close_to_tell": 3}}, "all methods": {"on_each_member's_sign": {"agree": 0, "disagree": 0, "too_close_to_tell": 3}, "on_each_pair's_order": {"agree": 0, "disagree": 0, "too_close_to_tell": 3}}, "r²SCAN+rVV10 against rev-vdW-DF2": {"on_each_member's_sign": {"agree": 0, "disagree": 0, "too_close_to_tell": 3}, "on_each_pair's_order": {"agree": 0, "disagree": 0, "too_close_to_tell": 3}, "mean_difference": 0.0, "mean_absolute_difference_as_percent_of_the_mean_size": null, "mean_absolute_difference_in_changes_between_members_as_percent_of_their_mean_size": null}, "optB88-vdW against rev-vdW-DF2": {"on_each_member's_sign": {"agree": 0, "disagree": 0, "too_close_to_tell": 3}, "on_each_pair's_order": {"agree": 0, "disagree": 0, "too_close_to_tell": 3}, "mean_difference": 0.0, "mean_absolute_difference_as_percent_of_the_mean_size": null, "mean_absolute_difference_in_changes_between_members_as_percent_of_their_mean_size": null}, "RPBE against rev-vdW-DF2": {"on_each_member's_sign": {"agree": 0, "disagree": 0, "too_close_to_tell": 3}, "on_each_pair's_order": {"agree": 0, "disagree": 0, "too_close_to_tell": 3}, "mean_difference": 41.7, "mean_absolute_difference_as_percent_of_the_mean_size": null, "mean_absolute_difference_in_changes_between_members_as_percent_of_their_mean_size": null}}}]}